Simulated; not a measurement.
{"series": "Diffusion of C along the Σ19 (116)[1-10] symmetric tilt boundary of metals", "what_changes": "the host", "about": "These values are gathered from the members' own records, and the series may have further members that aren't given here. A pair of members is compared in the methods that have both. The methods disagree on it if two put it in opposite orders, each by more than any stated margin, and it's otherwise too close to tell if one is within that margin. Signs are counted likewise. A percentage is null where the mean size is within the margin. Agreement between methods doesn't show that they're right.", "quantities": [{"quantity": "activation energy in the easiest direction, in eV", "methods_and_checks": ["r²SCAN forms and saddles in the DFT code, from a learned potential's search, with the other methods as single points on those structures, scaled to their own lattices. They're at 0 K, with one defect in a small periodic cell. Each activation energy counts from the lowest state in its own cell, so a boundary that binds the mover can have a higher one than the crystal and still carry more. H, B, C, N and O were made to travel only as interstitials. This sort missed its lab check, of activation energies in metals. Differences between guests in one metal were off by 0.41 eV, or 148% of their measured size. Differences between metals' self-diffusion were off by 0.50 eV, or 54% of their measured size. Most guests' measurements are of the triple product, which includes segregation, and were compared with the route's top over the guest in the perfect crystal. The median of three of our higher-energy boundaries stood for a polycrystal. Each was taken in its easiest direction, though a real polycrystal needs the harder ones too."], "members": [{"member": "Mo (bcc)", "r²SCAN": 1.04, "PBEsol": 1.12, "RPBE": 0.95}, {"member": "W (bcc)", "r²SCAN": 0.9, "PBEsol": 0.95, "RPBE": 0.85}], "agreement": {"margin": 0.05, "all methods": {"on_each_member's_sign": {"agree": 2, "disagree": 0}, "on_each_pair's_order": {"agree": 1, "disagree": 0}}, "PBEsol against r²SCAN": {"on_each_member's_sign": {"agree": 2, "disagree": 0}, "on_each_pair's_order": {"agree": 1, "disagree": 0}, "mean_difference": 0.065, "mean_absolute_difference_as_percent_of_the_mean_size": 6.7, "mean_absolute_difference_in_changes_between_members_as_percent_of_their_mean_size": 21.4}, "RPBE against r²SCAN": {"on_each_member's_sign": {"agree": 2, "disagree": 0}, "on_each_pair's_order": {"agree": 1, "disagree": 0}, "mean_difference": -0.07, "mean_absolute_difference_as_percent_of_the_mean_size": 7.2, "mean_absolute_difference_in_changes_between_members_as_percent_of_their_mean_size": 28.6}}}, {"quantity": "segregation energy of the lowest state, in eV (negative where it's bound)", "methods_and_checks": ["r²SCAN forms and saddles in the DFT code, from a learned potential's search, with the other methods as single points on those structures, scaled to their own lattices. They're at 0 K, with one defect in a small periodic cell. Each activation energy counts from the lowest state in its own cell, so a boundary that binds the mover can have a higher one than the crystal and still carry more. H, B, C, N and O were made to travel only as interstitials. This sort missed its lab check, of activation energies in metals. Differences between guests in one metal were off by 0.41 eV, or 148% of their measured size. Differences between metals' self-diffusion were off by 0.50 eV, or 54% of their measured size. Most guests' measurements are of the triple product, which includes segregation, and were compared with the route's top over the guest in the perfect crystal. The median of three of our higher-energy boundaries stood for a polycrystal. Each was taken in its easiest direction, though a real polycrystal needs the harder ones too."], "members": [{"member": "Mo (bcc)", "r²SCAN": -2.51, "PBEsol": -2.54, "RPBE": -2.24}, {"member": "W (bcc)", "r²SCAN": -2.89, "PBEsol": -2.86, "RPBE": -2.57}], "agreement": {"margin": 0.05, "all methods": {"on_each_member's_sign": {"agree": 2, "disagree": 0}, "on_each_pair's_order": {"agree": 1, "disagree": 0}}, "PBEsol against r²SCAN": {"on_each_member's_sign": {"agree": 2, "disagree": 0}, "on_each_pair's_order": {"agree": 1, "disagree": 0}, "mean_difference": 0.0, "mean_absolute_difference_as_percent_of_the_mean_size": 1.1, "mean_absolute_difference_in_changes_between_members_as_percent_of_their_mean_size": 15.8}, "RPBE against r²SCAN": {"on_each_member's_sign": {"agree": 2, "disagree": 0}, "on_each_pair's_order": {"agree": 1, "disagree": 0}, "mean_difference": 0.295, "mean_absolute_difference_as_percent_of_the_mean_size": 10.9, "mean_absolute_difference_in_changes_between_members_as_percent_of_their_mean_size": 13.2}}}, {"quantity": "activation energy in the easiest direction less the perfect crystal's, in eV", "methods_and_checks": ["r²SCAN forms and saddles in the DFT code, from a learned potential's search, with the other methods as single points on those structures, scaled to their own lattices. They're at 0 K, with one defect in a small periodic cell. Each activation energy counts from the lowest state in its own cell, so a boundary that binds the mover can have a higher one than the crystal and still carry more. H, B, C, N and O were made to travel only as interstitials. This sort missed its lab check, of activation energies in metals. Differences between guests in one metal were off by 0.41 eV, or 148% of their measured size. Differences between metals' self-diffusion were off by 0.50 eV, or 54% of their measured size. Most guests' measurements are of the triple product, which includes segregation, and were compared with the route's top over the guest in the perfect crystal. The median of three of our higher-energy boundaries stood for a polycrystal. Each was taken in its easiest direction, though a real polycrystal needs the harder ones too."], "members": [{"member": "Mo (bcc)", "r²SCAN": -0.28, "PBEsol": -0.21, "RPBE": -0.29}, {"member": "W (bcc)", "r²SCAN": -0.71, "PBEsol": -0.61, "RPBE": -0.63}], "agreement": {"margin": 0.05, "all methods": {"on_each_member's_sign": {"agree": 2, "disagree": 0}, "on_each_pair's_order": {"agree": 1, "disagree": 0}}, "PBEsol against r²SCAN": {"on_each_member's_sign": {"agree": 2, "disagree": 0}, "on_each_pair's_order": {"agree": 1, "disagree": 0}, "mean_difference": 0.085, "mean_absolute_difference_as_percent_of_the_mean_size": 17.2, "mean_absolute_difference_in_changes_between_members_as_percent_of_their_mean_size": 7.0}, "RPBE against r²SCAN": {"on_each_member's_sign": {"agree": 2, "disagree": 0}, "on_each_pair's_order": {"agree": 1, "disagree": 0}, "mean_difference": 0.035, "mean_absolute_difference_as_percent_of_the_mean_size": 9.1, "mean_absolute_difference_in_changes_between_members_as_percent_of_their_mean_size": 20.9}}}, {"quantity": "activation energy of that mover's dilute flux in the easiest direction less the perfect crystal's, in eV (with the segregation energy counted)", "methods_and_checks": ["r²SCAN forms and saddles in the DFT code, from a learned potential's search, with the other methods as single points on those structures, scaled to their own lattices. They're at 0 K, with one defect in a small periodic cell. Each activation energy counts from the lowest state in its own cell, so a boundary that binds the mover can have a higher one than the crystal and still carry more. H, B, C, N and O were made to travel only as interstitials. This sort missed its lab check, of activation energies in metals. Differences between guests in one metal were off by 0.41 eV, or 148% of their measured size. Differences between metals' self-diffusion were off by 0.50 eV, or 54% of their measured size. Most guests' measurements are of the triple product, which includes segregation, and were compared with the route's top over the guest in the perfect crystal. The median of three of our higher-energy boundaries stood for a polycrystal. Each was taken in its easiest direction, though a real polycrystal needs the harder ones too."], "members": [{"member": "Mo (bcc)", "r²SCAN": -2.78, "PBEsol": -2.75, "RPBE": -2.54}, {"member": "W (bcc)", "r²SCAN": -3.6, "PBEsol": -3.47, "RPBE": -3.19}], "agreement": {"margin": 0.05, "all methods": {"on_each_member's_sign": {"agree": 2, "disagree": 0}, "on_each_pair's_order": {"agree": 1, "disagree": 0}}, "PBEsol against r²SCAN": {"on_each_member's_sign": {"agree": 2, "disagree": 0}, "on_each_pair's_order": {"agree": 1, "disagree": 0}, "mean_difference": 0.08, "mean_absolute_difference_as_percent_of_the_mean_size": 2.5, "mean_absolute_difference_in_changes_between_members_as_percent_of_their_mean_size": 12.2}, "RPBE against r²SCAN": {"on_each_member's_sign": {"agree": 2, "disagree": 0}, "on_each_pair's_order": {"agree": 1, "disagree": 0}, "mean_difference": 0.325, "mean_absolute_difference_as_percent_of_the_mean_size": 10.2, "mean_absolute_difference_in_changes_between_members_as_percent_of_their_mean_size": 20.7}}}]}